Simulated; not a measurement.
{"reaction": "Si(CH3)3(N(CH3)2) + NH2 → Si(CH3)3(N(CH2)(CH3)) + NH3", "what": "Abstraction in the gas: NH2 takes H from C.", "about": "One reaction of two uncharged molecules in the gas. The first is a precursor for atomic layer or chemical vapour deposition, a fragment of one or the product of its earlier exchanges, and the other a co-reactant, etchant, by-product or radical that it may meet. Such reactions run where doses overlap, and are only analogues of those on a surface. The reaction was listed by rule, so the same pair may react faster in another way, and its molecules may never have been made. Each is taken as a monomer, though some, such as BH3 and many of Al's, dimerise. Formulas show which atoms are joined, and no multiple bonds.", "method": {"program": "PySCF 2.15.1, in Gaussian basis sets with density fitting. Elements beyond Kr have scalar-relativistic core potentials, and lighter ones no relativity.", "search": "The learned potential OrbMol-v2 searched each molecule's shapes, conformers and spins. It sought the path from random guesses with the bonds half made, and by drawing the free molecules together, and followed each saddle down on both sides. Isomers of one complex are taken to interconvert freely.", "structures": "The lowest few forms of each molecule and the lowest path's saddles were relaxed in ωB97X-D3(BJ), in def2-TZVP with def2-SVP on C and H. So were that path's intermediates, and the reactants' complex and the deepest one where the potential binds them by over 34 kJ/mol, in one whole spin. That functional also gave the harmonic vibrations (by finite differences), the dipoles, the Mayer bond orders and the Hirshfeld charges, whose free atoms are spherical, spin-restricted Hartree–Fock ones.", "energies": "Single points on those structures in def2-TZVPD, with no counterpoise correction. ωB97M-V is the main method, and each molecule has the spin that is lowest in it. Open shells are unrestricted, and so is a singlet saddle, pair's complex or molecule with a partly filled d shell, where ωB97X-D3(BJ) finds that lower. Those states were tested for stability only in that functional, from which the others start. The d⁰ molecules of Cr, Ru and Os were tested too, unless a doubt says otherwise, but are taken as open shells only where all four functionals prefer that by 8 kJ/mol or more, since exact exchange favours it. Other singlet molecules are restricted and untested. r²SCAN has no exact exchange, and usually puts barriers too low. Spin–orbit coupling is left out, but for the levels of free O, OH and halogen atoms, which are from separate first-order PBE0 runs in our DFT code.", "CCSD(T)": "On restricted Hartree–Fock orbitals with a frozen core, in def2-TZVPP, plus MP2's change on going to def2-QZVPP. It isn't extrapolated to a complete basis. Transition metals' outer s and p shells, and the d shells of Ga to Br and In to I, are correlated in these valence bases with no counterpoise correction, which overbinds their saddles and complexes (by up to 26 kJ/mol, or 39%, in a few tests in MP2).", "thermal_terms": "Ideal gases at 1 bar, of rigid rotors with unscaled harmonic vibrations, each in one conformer. The entropy of modes under about 100 cm⁻¹ is damped by Grimme's formula. All the methods share these terms.", "rates": "Transition-state theory from the free reactants over each saddle, with Eckart's tunnelling. That is in series with their meeting, as hard spheres 5 Å across, and with the products' parting, by detailed balance with such a meeting (or for a single product, with its falling apart at kT/h). They're forward rates, in the limit of high pressure, with any complex in a steady state. An error of 10 kJ/mol changes one eightfold at 300 °C. The shared entropies' error can be tenfold too, and isn't in the spread."}, "known_errors": ["Against measurements on small molecules, ωB97M-V missed three of our five marks. Its reaction enthalpies are off by 7 kJ/mol on average (8%) in 27 cases with no transition metal, which passed, and by 20 (24%) in 14 with one, which missed. Its 16 rates of abstraction are off threefold on average, which passed. Its 12 other rates are off twentyfold, and their changes between like cases by 106%, which missed. The worst are its only two of transition metals: Ti(NMe2)4 with NH3 is ten million times too slow, for no known reason, and Fe(CO)4 with H2, which changes spin, 20,000 times too fast. Its 20 activation energies are off by 7 kJ/mol (42%), which missed. In that order CCSD(T), which lacks that Ti case, is off by 6%, 16%, elevenfold, eightfold and 21%. Four more cases have no calculated rate. Nearly all the rates are of silanes and germanes, and none is of Mo, W, Ru, Rh or Ir, nor of an exchange between centres, a silylation, an addition to an oxo or a transfer of O.", "In 47 random cases with a rate, most of them small, a separate search from other random starts gave one over ten times higher in 1 (2%), by 300,000 times, and over ten times lower in 2.", "DFT refines only the potential's lowest saddle for a stage, unless that fails. "], "molecules": {"Si(CH3)3(N(CH3)2)": {"spin": "singlet", "reacting_bonds": ["C–H 1.10 Å, order 0.96"], "charges_e": ["C -0.07"], "dipole_D": 0.31, "symmetry_number": 1}, "NH2": {"spin": "doublet", "dipole_D": 1.95, "symmetry_number": 2}, "Si(CH3)3(N(CH2)(CH3))": {"spin": "doublet", "dipole_D": 1.08, "symmetry_number": 1}, "NH3": {"spin": "singlet", "reacting_bonds": ["N–H 1.01 Å, order 1.00"], "charges_e": ["N -0.33"], "dipole_D": 1.7, "symmetry_number": 3}}, "reaction_enthalpy_at_298_K_kJ_mol": {"ωB97M-V": -69.9, "PW6B95-D3(BJ)": -72.7, "PBE0-D3(BJ)": -70.2, "r²SCAN-D4": -69.5, "CCSD(T)": -66.7, "range": "6.0 kJ/mol, 9% of their mean size", "signs": "agree"}, "of_which_zero_point_kJ_mol": 4.0, "reaction_entropy_at_298_K_J_mol_K": 8.0, "ωB97M-V_reaction_free_energy_at_1_bar_kJ_mol": {"100 °C": -73.0, "200 °C": -74.0, "300 °C": -75.0, "400 °C": -76.1}, "paths": [{"whole_spin": "doublet", "tries": 224, "path": "The lowest found. A lower one may exist.", "stages": [{"saddle_between": "the reactants' complex and the products' complex, by descents on the potential, whose saddle is like this one", "imaginary_mode_cm-1": "1050i", "enthalpy_over_the_free_reactants_at_298_K_kJ_mol": {"ωB97M-V": 10.1, "PW6B95-D3(BJ)": -3.1, "PBE0-D3(BJ)": -9.3, "r²SCAN-D4": -18.4, "range": "28.5 kJ/mol, 279% of their mean size", "signs": "differ"}, "of_which_zero_point_kJ_mol": -0.7, "entropy_at_298_K_J_mol_K": -140.1, "parting": ["C–H 1.23 Å, order 0.69"], "forming": ["N–H 1.45 Å, order 0.36"], "charge_on_the_first_reactants_atoms_e": 0.1, "spin_on_them": 0.4, "structure_Å": "C 0.00 0.00 0.00; H 0.86 0.66 0.21; H 0.10 -0.36 -1.04; H 0.08 -0.87 0.67; N -1.25 0.70 0.22; C -2.40 -0.10 0.02; H -2.29 -1.11 0.44; H -3.32 0.38 0.38; H -2.60 -0.25 -1.19; Si -1.28 2.42 -0.16; C -3.03 3.04 0.07; H -3.05 4.13 -0.07; H -3.71 2.59 -0.68; H -3.42 2.82 1.07; C -0.13 3.30 1.02; H 0.91 2.94 0.94; H -0.12 4.38 0.80; H -0.45 3.17 2.06; C -0.73 2.70 -1.92; H -1.37 2.14 -2.61; H -0.77 3.77 -2.18; H 0.31 2.37 -2.07; N -2.77 -0.31 -2.63; H -2.12 -1.09 -2.80; H -3.69 -0.77 -2.62"}]}], "rates": {"°C": [100, 200, 300, 400], "log10_rate_constant_cm3_per_molecule_and_s": {"ωB97M-V": [-14.9, -14.6, -14.4, -14.2], "PW6B95-D3(BJ)": [-13.4, -13.4, -13.3, -13.3], "PBE0-D3(BJ)": [-12.5, -12.6, -12.7, -12.7], "r²SCAN-D4": [-11.2, -11.6, -11.9, -12.0], "range": [3.7, 3.0, 2.5, 2.2]}, "ωB97M-V_log10_chance_per_collision": [-5.7, -5.4, -5.2, -5.1], "ωB97M-V_limited_at_300_°C_by": "a saddle", "ωB97M-V_tunnelling_factor_at_the_highest_saddle": [1.9, 1.5, 1.3, 1.2]}, "run_times": ["search over shapes, conformers and spins, with the learned potential OrbMol-v2, 4 runs (3 to 22 atoms): 9 to 74 s each on 4 vCPUs (AMD EPYC, Intel Xeon).", "ωB97X-D3(BJ) relaxations and vibrations, and single points in four functionals, in PySCF, 2 runs (21 to 22 atoms): 660 to 1,014 s each on 8 vCPUs (AMD EPYC).", "ωB97X-D3(BJ) relaxations and vibrations, and single points in four functionals, in PySCF, 2 runs (3 to 4 atoms): 12 to 16 s each on 4 vCPUs (AMD EPYC).", "search for a reaction's path, with the learned potential OrbMol-v2, 2 runs (25 atoms): 652 to 839 s each on 16 vCPUs (AMD EPYC).", "ωB97X-D3(BJ) saddle search and vibrations, and single points in four functionals, in PySCF (25 atoms): 2,598 s on 8 vCPUs (Intel Xeon).", "CCSD(T) in a triple-zeta basis, and MP2 in that and a quadruple-zeta one, in PySCF, 2 runs (21 to 22 atoms): 2,165 to 13,246 s each on 32 vCPUs (AMD EPYC).", "CCSD(T) in a triple-zeta basis, and MP2 in that and a quadruple-zeta one, in PySCF, 2 runs (3 to 4 atoms): 8 to 11 s each on 4 vCPUs (AMD EPYC)."]}